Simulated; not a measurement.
{"property": "local vibrational modes of a defect", "host": "diamond", "formula": "C", "defect": "Si on a site of C paired with an interstitial C", "symbol": "Si_C–C_i", "charge": "-2", "space_group_of_the_host": "Fd-3m", "series": ["Local modes of an interstitial C paired with another defect, in diamond", "Local modes of Si_C–C_i in diamond, by charge", "Local modes of Si_C–C_i(-2) across hosts"], "method": "Every value is calculated by DFT, and not measured, in the plane-wave PAW program VASP 6.6.1, and is in the meta-GGA r²SCAN unless it's under another method's name. The cell has 96 sites, on the lattice of r²SCAN in our DFT code, with one mean-value k-point, a cutoff of 500 eV and the PAW files C_GW_new and Si. Its charge has a uniform background, and its forces no correction for that. Each run began with a rough one in PBEsol, from neutral atoms, whose mismatch in charge can set off a BRMIX warning there. The form and spin that it starts from were the lowest at this charge in HSE06, in a search of many sites, shapes and spins in our DFT code, on an earlier build, and in further relaxations that bettered it, in which this charge is stable for some Fermi levels. That leaves out states whose carrier spreads into the host's bands. Such a search misses a lower form in about 4% of cases. r²SCAN relaxed that start, and moved the light atom (C#1) by ±0.02 Å along three axes. The other force constants began as the perfect supercell's in r²SCAN, with guessed springs for new bonds. Those that a local mode needs were then calculated, by further moves along it, until at least 95% of it lay along calculated moves. That analysis is by our own code. To compare methods, the screened hybrid HSE06 and the GGAs PBEsol and RPBE were each set to relax the defect in that cell, and to move it there along the highest of those modes, up to three (only the highest of a degenerate set), allowing for a small change in their shape. All keep that one lattice. Each method's own would change its values. There is no dispersion term, spin–orbit coupling, temperature or zero-point expansion of the lattice.", "lab_check": "For modes of heavier atoms, r²SCAN passed a check against 45 measured lines in semiconductors, with none in an oxide. It found no mode for one. Its harmonic values of the rest were 2.0% off on average and 9% at worst, and its changes between defects in one host were 8% off, with the right sign in 269 of the 270 that were over 3%. HSE06 was about 2% off, and PBEsol and RPBE 3 to 4% too low. Over both H and heavier atoms, 45 isotope shifts were 4.6% off. Most of the measured lines were read in abstracts, reviews and tables, and no mode in a gap of the host's bands was among them.", "known_error": "In 95 defects in oxides, nitrides and other crystals with wide gaps, a cell of about twice this size changed local modes by 0.5% on average and 2.6% at most, but for one that relaxed otherwise. A 2×2×2 k-mesh changed those of about 120 defects by 0.2% on average and 3% at most. Harder PAW files at 950 eV changed 115 defects' modes by 0.5% on average and 7% at most. Moving every atom changed three defects' by at most 0.2%. A mode near a band's edge can count as local in one cell and not in another, and one can be missed if it's weakly localised, above all in a gap, or if it lies mostly on a displaced neighbour. Under 1,000 cm⁻¹ HSE06's values, which come from its forces, are now and then rough. ", "definitions": "A local mode here lies outside the perfect crystal's phonon bands (over 1% above their top, or in a gap and 2.5% clear of them), and has at least 30% of its kinetic energy on the light atoms and their neighbours. The defect's other atoms may have modes of their own, which are given apart, and only where they were calculated and lie over 2% above the bands. The point group is that of the atoms within about 3 Å of the defect, to 0.05 Å. Modes that it makes degenerate are given as one, at their mean, since the cell's shape and its k-points can split them, and can lower the point group too. Wavenumbers are harmonic unless they're called anharmonic, and are for each element's commonest isotope. Whether a mode shows in infrared absorption or Raman scattering isn't calculated. A light atom's force constants and own wavenumbers are with every other atom held, along its three principal axes, and aren't lines of a spectrum. Its quartiles are those of the wavenumbers among which its kinetic energy along that axis is shared once all atoms move. Inside the host's bands these are rough, since they rest mostly on the perfect crystal's force constants, and are no sharp lines. A small v is a vacancy.", "structure_in_r²SCAN": {"shape": "One Si lies 0.44 Å from a 4-fold site of C, with 6 C at 1.85 to 2.18 Å. One C lies 0.88 Å from a 4-fold site of C, with 3 C at 1.28 to 1.37 Å. One C lies 0.87 Å from a 4-fold site of C, with 3 C at 1.28 to 1.37 Å. A 4-fold site of C is empty, 1.11 Å from the Si, 1.46 Å from the C and 1.47 Å from the C. Of the host's other atoms, these have drawn apart: C–C from 1.54 to 2.38 Å and C–C from 1.54 to 2.39 Å.", "point_group": "Cs", "atoms_Å": {"C#1": "0.000 0.000 0.000", "C#2": "-0.906 -0.004 -0.910", "C#3": "1.182 0.581 -0.209", "C#4": "-0.288 -0.766 1.096", "Si#5": "0.580 1.824 -1.478", "C#6": "1.805 1.248 0.937", "C#7": "-0.688 0.576 -2.086", "C#8": "-1.835 1.241 -2.706", "C#9": "-2.006 -0.767 -0.616"}, "largest_force_left_eV/Å": 0.003}, "electrons_in_r²SCAN": {"net_spin_μB": 0, "least_gap_within_one_spin_at_the_k_point_eV": 3.65, "energies_of_other_net_spins_above_it_unrelaxed_eV": {"2 μB": 3.12}}, "top_of_the_host's_phonon_bands_in_r²SCAN": "1349 cm⁻¹, from the force constants of a perfect cell of 216 sites.", "local_modes": [{"r²SCAN_wavenumber_cm⁻¹": 1991, "degeneracy": 1, "lies": "48% above the host's phonon bands", "shares_of_its_kinetic_energy": {"C#2": 0.45, "C#1": 0.38, "C#7": 0.1, "C#3": 0.06}, "moves_for_a_longest_of_1": {"C#1": "0.80 0.16 0.44", "C#2": "-0.39 0.22 -0.89", "C#3": "-0.34 -0.16 0.00", "C#7": "-0.01 -0.20 0.42"}, "changes_of_bonds_with_those_moves": {"C#1–C#2": 1.79, "C#1–C#3": -1.08}, "direction_of_C#1's_move": "19° from a ⟨110⟩ direction", "isotopes_in_r²SCAN": [{"change": "¹³C in place of ¹²C at C#1", "wavenumber_cm⁻¹": 1965, "shift_cm⁻¹": -26.7}, {"change": "¹³C in place of ¹²C at C#2", "wavenumber_cm⁻¹": 1959, "shift_cm⁻¹": -32.0}], "by_method_cm⁻¹": {"r²SCAN": 1991, "HSE06": 2017, "PBEsol": 1962, "RPBE": 1968, "r²SCAN on a shifted 2×2×2 k-mesh": 1997}, "methods'_range_as_%_of_their_mean": 2.8}, {"r²SCAN_wavenumber_cm⁻¹": 1880, "degeneracy": 1, "lies": "39% above the host's phonon bands", "shares_of_its_kinetic_energy": {"C#1": 0.31, "C#2": 0.31, "C#7": 0.15, "C#3": 0.15, "C#9": 0.04, "C#4": 0.03}, "moves_for_a_longest_of_1": {"C#1": "-0.79 -0.52 0.33", "C#2": "0.53 0.54 -0.64", "C#3": "0.62 0.32 -0.08", "C#4": "0.11 0.19 -0.23", "C#6": "-0.05 -0.02 -0.04", "C#7": "-0.09 -0.32 0.61", "C#8": "-0.04 0.03 -0.06", "C#9": "-0.28 -0.22 0.11"}, "changes_of_bonds_with_those_moves": {"C#1–C#2": -0.25, "C#1–C#3": 1.67, "C#1–C#4": -1.03}, "direction_of_C#1's_move": "19° from a ⟨111⟩ direction", "isotopes_in_r²SCAN": [{"change": "¹³C in place of ¹²C at C#1", "wavenumber_cm⁻¹": 1858, "shift_cm⁻¹": -21.9}, {"change": "¹³C in place of ¹²C at C#2", "wavenumber_cm⁻¹": 1859, "shift_cm⁻¹": -20.6}], "by_method_cm⁻¹": {"r²SCAN": 1880, "HSE06": 1891, "PBEsol": 1850, "RPBE": 1856, "r²SCAN on a shifted 2×2×2 k-mesh": 1879}, "methods'_range_as_%_of_their_mean": 2.2}, {"r²SCAN_wavenumber_cm⁻¹": 1818, "degeneracy": 1, "lies": "35% above the host's phonon bands", "motion": "It mainly stretches C#4–C#1.", "shares_of_its_kinetic_energy": {"C#1": 0.35, "C#2": 0.28, "C#4": 0.12, "C#9": 0.09, "C#3": 0.08, "C#7": 0.06}, "moves_for_a_longest_of_1": {"C#1": "0.12 0.47 -0.87", "C#2": "0.80 0.40 -0.04", "C#3": "-0.43 -0.21 0.05", "C#4": "-0.06 -0.34 0.48", "C#6": "0.07 0.04 0.03", "C#7": "-0.04 -0.18 0.37", "C#8": "-0.03 0.03 -0.06", "C#9": "-0.42 -0.30 0.04"}, "changes_of_bonds_with_those_moves": {"C#1–C#2": -1.07, "C#1–C#3": -0.93, "C#1–C#4": 1.58}, "direction_of_C#1's_move": "18° from a ⟨110⟩ direction", "isotopes_in_r²SCAN": [{"change": "¹³C in place of ¹²C at C#1", "wavenumber_cm⁻¹": 1790, "shift_cm⁻¹": -27.5}, {"change": "¹³C in place of ¹²C at C#2", "wavenumber_cm⁻¹": 1795, "shift_cm⁻¹": -23.1}], "by_method_cm⁻¹": {"r²SCAN": 1818, "HSE06": 1833, "PBEsol": 1790, "RPBE": 1797, "r²SCAN on a shifted 2×2×2 k-mesh": 1819}, "methods'_range_as_%_of_their_mean": 2.4}, {"r²SCAN_wavenumber_cm⁻¹": 1530, "degeneracy": 1, "lies": "13% above the host's phonon bands", "motion": "It mainly stretches C#4–C#1.", "shares_of_its_kinetic_energy": {"C#9": 0.24, "C#4": 0.22, "C#3": 0.12, "C#7": 0.12, "C#2": 0.11, "C#1": 0.1}, "moves_for_a_longest_of_1": {"C#1": "-0.27 0.18 -0.57", "C#2": "-0.60 -0.20 -0.26", "C#3": "0.63 0.34 0.10", "C#4": "-0.09 -0.53 0.80", "C#6": "-0.11 -0.09 -0.18", "C#7": "0.13 -0.34 0.62", "C#8": "-0.19 0.09 -0.12", "C#9": "0.83 0.55 -0.09"}, "changes_of_bonds_with_those_moves": {"C#1–C#3": 0.76, "C#1–C#4": 1.46}, "isotopes_in_r²SCAN": [{"change": "¹³C in place of ¹²C at C#1", "wavenumber_cm⁻¹": 1523, "shift_cm⁻¹": -6.6}]}, {"r²SCAN_wavenumber_cm⁻¹": 1417, "degeneracy": 1, "lies": "5% above the host's phonon bands", "motion": "It's mostly a motion of other atoms, with under a tenth of its kinetic energy on C#1.", "shares_of_its_kinetic_energy": {"C#3": 0.14, "C#7": 0.14, "C#4": 0.13, "C#9": 0.11, "C#8": 0.09, "C#6": 0.08, "C#2": 0.03, "C#1": 0.02}, "moves_for_a_longest_of_1": {"C#1": "0.31 0.13 0.17", "C#2": "-0.18 0.14 -0.38", "C#3": "0.77 0.55 0.33", "C#4": "-0.08 -0.57 0.76", "C#6": "-0.45 -0.31 -0.52", "C#7": "-0.37 0.56 -0.73", "C#8": "0.58 -0.33 0.46", "C#9": "-0.69 -0.54 0.08"}, "changes_of_bonds_with_those_moves": {"C#1–C#2": 0.73, "C#1–C#3": 0.57, "C#1–C#4": 0.95}}], "modes_above_the_bands_on_the_defect's_other_atoms": [{"r²SCAN_wavenumber_cm⁻¹": 1556, "atom_with_the_largest_share": "C (49%), 2.0 Å from the nearest light atom, with C at 1.41 Å, C at 1.51 Å, C at 1.52 Å and C at 1.59 Å"}], "light_atoms_in_r²SCAN": [{"atom": "C#1", "neighbours_Å": {"C#2": 1.284, "C#3": 1.333, "C#4": 1.368}, "principal_axes": [{"axis": "0.91 0.40 0.06", "force_constant_eV/Å²": 110.3, "own_wavenumber_cm⁻¹": 1581, "quartiles_cm⁻¹": [870, 1880, 1990]}, {"axis": "0.11 -0.38 0.92", "force_constant_eV/Å²": 92.9, "own_wavenumber_cm⁻¹": 1451, "quartiles_cm⁻¹": [790, 1530, 1820]}, {"axis": "0.39 -0.83 -0.39", "force_constant_eV/Å²": 22.5, "own_wavenumber_cm⁻¹": 714, "quartiles_cm⁻¹": [600, 670, 800]}]}], "bonds_by_method_Å": {"mean from C#1 to C#2 and C#3": {"r²SCAN": 1.309, "HSE06": 1.309, "PBEsol": 1.315, "RPBE": 1.315, "r²SCAN on a shifted 2×2×2 k-mesh": 1.307}}, "host_crystal": {"primitive_cell_Å": ["0.0000 1.7799 -1.7799", "-1.7799 -1.7799 0.0000", "0.0000 1.7799 1.7799"], "supercell_matrices": {"96 sites": [[2, 4, 4], [0, 4, 1], [-2, 0, 3]]}}, "run_times": ["r²SCAN relaxation, force constants and local modes, in VASP, in the small cell (97 atoms): 1,690 s on 16 vCPUs (Intel Xeon).", "HSE06 relaxation and displacements, in VASP, in the small cell (97 atoms): 1,595 s on 16 vCPUs (Intel Xeon).", "PBEsol relaxation and displacements, in VASP, in the small cell (97 atoms): 335 s on 16 vCPUs (AMD EPYC).", "RPBE relaxation and displacements, in VASP, in the small cell (97 atoms): 180 s on 16 vCPUs (Intel Xeon).", "r²SCAN relaxation and displacements, in VASP, in the small cell, on a 2×2×2 k-mesh (97 atoms): 1,069 s on 16 vCPUs (Intel Xeon).", "r²SCAN single point at another spin, in VASP, in the small cell (97 atoms): 87 s on 16 vCPUs (Intel Xeon)."]}